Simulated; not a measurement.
{"material": "Im-3m Mo(111) on C2/c ZrMo₂O₈(20-1)", "family": "metals on semiconductors and insulators", "design": {"substrate": "ZrMo2O8", "film": "Mo", "fit": 1}, "method": "One abrupt interface between two stoichiometric slabs in vacuum, at 0 K, with the film strained to the substrate. Indices are on the axes of each space group's standard setting. Each crystal was relaxed beforehand in r²SCAN+rVV10 in VASP. The learned potential PET-MAD ranked its faces and endings, and with D3 chose the arrangement, and but for magnetic metals and some other magnets set the film's thinning and inner displacements and each slab's far face, which DFT holds as they are. r²SCAN+rVV10 in our DFT code (PAW, 480 eV, dipole correction) relaxed up to 6 Å on each side of the interface, and the same atoms of each slab alone, for up to three pairs of endings. The values are those of the pair with the highest work of separation less the cost of its two cuts, which is the potential's less what the bare slabs gain in DFT. Band edges are those of the unstrained bulk crystals in HSE06, plus any spin–orbit shift from r²SCAN in VASP, lined up by the atoms' potentials in each slab's middle, and followed to the interface along any field there.", "check_against_measurements": {"summary": "The barriers were compared with published measurements on 249 pairs, whatever face was measured and with a pair's two barriers related by its measured gap, and were 0.45 eV off for electrons and 0.53 for holes (root mean square), with the largest misses on wide gaps. Their differences between two substrates under one metal beat predicting none, though for electrons only narrowly without the gaps of over 5 eV, but those between two metals on one substrate didn't: they were 0.44 eV off against 0.38, though 70% of those measured at 0.2 eV or more had the right sign. The works were compared with those of 62 pairs, mostly from liquid drops on ceramics or glass and then raised by 28% (the median by which the solid metals' calculated surface energies exceed their liquids' measured surface tensions), and were 0.76 J/m² too high on average, most of all on nitrides, SiC and diamond, and their differences were worse than predicting none (1.04 against 0.54 J/m²). The dipole is unchecked. Where two metals' barriers were calculated to differ by 0.65 eV or more, the measured difference was typically a third of that, so a ranking of metals is the calculation's, and may not hold in real contacts. The 25 electron barriers that were calculated at 0.6 eV or less, with 1.5 eV or more for holes, were 0.5 eV too low on average. About a fifth of the library was added after this comparison: most of its magnets, ordered alloys and semimetals, every crystal of over 24 atoms, and those with Pr, Nd or a noble gas. Eleven electron barriers with those metals, seven of them Cr's, were then 0.77 eV off, or 0.43 without Cr on BN, which was 2.2 eV too low. Three more were stopped unfinished.", "properties": {"electron barrier": {"bar": "missed, with an error in a change of substrate of 0.63 eV, against a bar of 0.40 and 1.31 for predicting no change", "least_change_taken_as_resolved": "0.65 eV"}, "hole barrier": {"bar": "missed, with an error in a change of substrate of 0.80 eV, against a bar of 0.40 and 1.71 for predicting no change", "least_change_taken_as_resolved": "0.8 eV"}}, "failed": {"a barrier's change between two metals on one substrate": "an error of 0.44 eV, against a bar of 0.40 and 0.38 for predicting no change", "work of separation": "an error in a change of 1.04 J/m², against a bar of 0.45 and 0.54 for predicting no change"}}, "known_limit": "Against measurements of liquid metals on crystals with a gap, this method's works of separation did worse than predicting no change. They are those of ideal, clean faces, and can be many times the measured ones, above all on diamond, SiC and nitrides.", "warnings": ["Nothing tests how far the two crystals would react in time, or whether this interface could be grown. Other faces, endings or oxygen contents can give very different values."], "caution": "Some of these results are doubtful; see the notes after them.", "substrate": {"formula": "ZrMo2O8", "space_group": "C2/c", "lattice_lengths_A": [11.479, 7.852, 7.46], "face": "(20-1)", "cells_in_the_ending": 1, "outer_planes_before_relaxing": "O, O₃ at 0.6 Å, Mo at 0.9 Å, Zr at 1.4 Å (the cut goes through a plane of O₂, and leaves it partly filled, with O)", "on_the_relaxed_bare_face": "each element's outermost atom lies at a depth of 0.0 Å for O, 1.5 Å for Mo and 1.9 Å for Zr", "hse06_gap_eV": 4.33, "r2scan_rvv10_gap_without_spin_orbit_coupling_eV": 3.3, "spin_orbit_coupling_included": true, "bare_ionisation_energy_eV": 9.49, "bare_electron_affinity_eV": 5.16}, "film": {"formula": "Mo", "space_group": "Im-3m", "lattice_lengths_A": [3.149, 3.149, 3.149], "face": "(111)", "cells_in_the_ending": 1, "outer_planes_before_relaxing": "Mo, Mo at 0.9 Å, Mo at 1.8 Å, Mo at 2.7 Å", "note": "The lattice lengths are the unstrained crystal's, and the bare levels the strained film's.", "bare_work_function_eV": 3.99}, "fit": "3 cells of Mo(111) on 1 of ZrMo₂O₈(20-1), with [2-1-1] along [1-12], in 51.4 Å² and 116 atoms; the film is strained by +1.8% and −2.0% in the plane and +0.1% along its normal", "values": {"electron_barrier_eV": 0.5, "hole_barrier_eV": 3.83, "work_of_separation_J_per_m2": 2.38, "shortest_distance_across_A": 1.89, "interface_dipole_eV": -1.67}, "standard_errors": {}, "definitions": {"electron_barrier_eV": "The substrate's conduction edge less the Fermi level.", "hole_barrier_eV": "The Fermi level less the substrate's valence edge.", "work_of_separation_J_per_m2": "The energy to part the interface into two relaxed slabs, with the film still strained.", "shortest_distance_across_A": "The shortest distance between an atom of the substrate and one of the film.", "interface_dipole_eV": "How far joining raises the film's levels against the substrate's, from where a common vacuum level puts them."}, "search": ["the learned potential PET-MAD, with D3's dispersion, relaxed 32 placings, and has a work of separation of 2.44 J/m² for this one", "ZrMo₂O₈ ends, before relaxing and in one cell of its face, in O, O₃ at 0.6 Å, Mo at 0.9 Å, Zr at 1.4 Å (the cut goes through a plane of O₂, and leaves it partly filled, with O)"], "other_endings": [], "bonding": "shortest distance across 1.89 Å (Mo–O, the film's atom first); contacts within 1.17 times their covalent radii and 0.7 Å of both atoms' shortest: Mo–O 15.6 per nm² at 1.89–2.40 Å, Mo–Mo 3.9 per nm² at 2.75–3.06 Å", "structure": {"cell_A": [[7.635, 0.0, 0.0], [-3.598, 6.735, 0.0], [0.0, 0.0, 44.8]], "symbols": "O O O O Mo Zr Mo O O O O O O O O Mo Zr Mo O O O O O O O O Mo Zr Mo O O O O O O O O Mo Zr Mo O O O O O O O O Mo Zr Mo O O O O O O O O Mo Zr Mo O O O O O O O O Mo Zr Mo O O O O Mo Mo Mo Mo Mo Mo Mo Mo Mo Mo Mo Mo Mo Mo Mo Mo Mo Mo Mo Mo Mo Mo Mo Mo Mo Mo Mo Mo Mo Mo Mo Mo Mo Mo Mo Mo Mo Mo Mo", "substrate_atoms": 77, "positions_from_the_learned_potential_A": [[0.93, 1.63, 6.92], [6.56, 0.33, 8.21], [0.95, 5.08, 7.73], [3.98, 4.65, 7.47], [2.72, 5.35, 8.39], [-0.74, 5.11, 8.82], [0.84, 1.68, 8.6], [-0.65, 3.04, 8.93], [-2.04, 6.69, 9.17], [2.07, 2.8, 9.02], [3.27, 5.14, 10.11], [0.58, 5.87, 10.13], [4.7, 1.84, 10.54], [-1.76, 4.48, 10.6], [-0.06, 1.36, 10.6], [6.16, 2.63, 10.85], [-3.09, 6.2, 11.33], [0.74, 6.07, 11.92], [2.47, 0.01, 12.01], [2.49, 6.57, 12.22], [0.6, 4.53, 12.55], [-1.34, 2.56, 12.62], [4.37, 4.68, 12.79], [2.45, 2.8, 13.3], [0.55, 0.72, 13.34], [4.18, 0.55, 13.49], [2.32, 1.18, 13.73], [6.15, 1.08, 14.14], [4.45, 4.48, 14.55], [3.01, 5.83, 14.79], [4.87, 2.71, 14.94], [-1.82, 5.37, 14.98], [2.54, 1.2, 15.49], [-0.19, 1.96, 15.55], [0.58, 4.54, 16.06], [5.12, 0.46, 16.1], [3.37, 4.07, 16.26], [1.94, 5.43, 16.49], [3.84, 2.09, 16.9], [0.04, 1.99, 17.32], [5.8, 2.62, 17.55], [1.8, 2.45, 17.7], [-0.1, 0.37, 17.75], [2.02, 5.22, 18.25], [3.67, 0.53, 18.32], [-1.84, 5.38, 18.83], [3.89, 3.29, 18.87], [-0.11, 3.13, 19.02], [-1.98, 3.75, 19.25], [1.85, 3.65, 19.67], [3.75, 0.32, 20.08], [2.32, 1.67, 20.32], [0.58, 5.28, 20.47], [5.12, 1.21, 20.51], [-1.81, 3.78, 21.05], [3.09, 4.35, 21.32], [7.43, 0.31, 21.7], [0.72, 3.03, 21.65], [-0.96, 6.61, 21.75], [1.2, 1.25, 21.89], [-0.53, 4.64, 22.42], [3.31, 4.87, 23.0], [1.36, 5.51, 23.11], [-2.5, 5.24, 23.33], [3.08, 3.51, 23.97], [1.59, 1.31, 23.6], [-0.63, 3.69, 24.26], [4.94, 1.66, 23.6], [-0.36, 6.41, 25.06], [3.22, 6.33, 24.47], [4.97, 0.23, 24.45], [-2.43, 6.64, 25.05], [-0.59, 3.66, 26.13], [-2.31, 4.79, 26.18], [0.4, 1.77, 25.72], [1.28, 4.34, 26.25], [5.18, 0.66, 26.3], [0.28, 1.5, 37.88], [-0.92, 3.74, 37.15], [1.62, 3.72, 36.43], [0.27, 1.48, 35.43], [-0.93, 3.73, 34.54], [1.61, 3.72, 33.65], [0.26, 1.47, 32.69], [-0.94, 3.73, 31.77], [1.62, 3.72, 30.9], [0.26, 1.46, 30.09], [-0.92, 3.7, 29.12], [1.59, 3.69, 28.21], [0.3, 1.44, 27.56], [4.17, 3.74, 37.88], [2.97, 5.98, 37.15], [-2.13, 5.97, 36.43], [4.16, 3.72, 35.43], [2.96, 5.97, 34.54], [-2.13, 5.96, 33.65], [4.15, 3.72, 32.69], [2.95, 5.95, 31.75], [-2.12, 5.95, 30.87], [4.15, 3.71, 29.95], [2.95, 5.96, 29.09], [-2.12, 5.93, 28.1], [4.15, 3.7, 27.45], [0.43, 5.99, 37.88], [2.82, 1.49, 37.15], [5.36, 1.48, 36.43], [0.42, 5.97, 35.43], [2.81, 1.48, 34.54], [5.36, 1.47, 33.65], [0.41, 5.96, 32.69], [2.83, 1.47, 31.76], [5.33, 1.47, 30.88], [0.41, 5.97, 29.91], [2.8, 1.45, 29.04], [5.38, 1.54, 28.12], [0.45, 5.93, 27.24]], "relaxed_positions_A": [[0.93, 1.63, 6.92], [6.56, 0.33, 8.21], [0.95, 5.08, 7.73], [3.98, 4.65, 7.47], [2.72, 5.35, 8.39], [-0.74, 5.11, 8.82], [0.84, 1.68, 8.6], [-0.65, 3.04, 8.93], [-2.04, 6.69, 9.17], [2.07, 2.8, 9.02], [3.27, 5.14, 10.11], [0.58, 5.87, 10.13], [4.7, 1.84, 10.54], [-1.76, 4.48, 10.6], [-0.06, 1.36, 10.6], [6.16, 2.63, 10.85], [-3.09, 6.2, 11.33], [0.74, 6.07, 11.92], [2.47, 0.01, 12.01], [2.49, 6.57, 12.22], [0.6, 4.53, 12.55], [-1.34, 2.56, 12.62], [4.37, 4.68, 12.79], [2.45, 2.8, 13.3], [0.55, 0.72, 13.34], [4.18, 0.55, 13.49], [2.32, 1.18, 13.73], [6.15, 1.08, 14.14], [4.45, 4.48, 14.55], [3.01, 5.83, 14.79], [4.87, 2.71, 14.94], [-1.82, 5.37, 14.98], [2.54, 1.2, 15.49], [-0.19, 1.96, 15.55], [0.58, 4.54, 16.06], [5.12, 0.46, 16.1], [3.37, 4.07, 16.26], [1.94, 5.43, 16.49], [3.84, 2.09, 16.9], [0.04, 1.99, 17.32], [5.8, 2.62, 17.55], [1.8, 2.45, 17.7], [-0.1, 0.37, 17.75], [2.02, 5.22, 18.25], [3.67, 0.53, 18.32], [-1.84, 5.38, 18.83], [3.89, 3.29, 18.87], [-0.11, 3.13, 19.02], [-1.98, 3.75, 19.25], [1.85, 3.65, 19.67], [3.75, 0.32, 20.08], [2.32, 1.67, 20.32], [0.58, 5.28, 20.47], [5.12, 1.21, 20.51], [-1.82, 3.77, 21.02], [3.06, 4.34, 21.29], [7.42, 0.27, 21.65], [0.7, 3.01, 21.62], [-0.96, 6.6, 21.73], [1.18, 1.23, 21.88], [-0.52, 4.61, 22.47], [3.29, 4.82, 23.0], [1.36, 5.51, 23.1], [-2.53, 5.18, 23.3], [3.05, 3.44, 23.9], [1.53, 1.25, 23.58], [-0.56, 3.69, 24.21], [5.0, 1.65, 23.65], [-0.38, 6.4, 25.07], [3.21, 6.23, 24.49], [4.98, 0.21, 24.48], [-2.44, 6.6, 25.07], [-0.54, 3.56, 26.11], [-2.27, 4.73, 26.16], [0.37, 1.73, 25.69], [1.28, 4.26, 26.28], [5.16, 0.62, 26.33], [0.3, 1.46, 37.91], [-0.9, 3.7, 37.18], [1.64, 3.68, 36.46], [0.29, 1.44, 35.46], [-0.91, 3.68, 34.57], [1.63, 3.68, 33.67], [0.29, 1.43, 32.72], [-0.92, 3.69, 31.82], [1.63, 3.67, 30.95], [0.28, 1.4, 30.1], [-0.92, 3.64, 29.15], [1.62, 3.65, 28.21], [0.31, 1.37, 27.54], [4.19, 3.7, 37.91], [2.99, 5.94, 37.18], [-2.11, 5.93, 36.46], [4.18, 3.68, 35.46], [2.98, 5.93, 34.57], [-2.11, 5.92, 33.67], [4.18, 3.68, 32.72], [2.97, 5.91, 31.81], [-2.1, 5.91, 30.91], [4.16, 3.67, 29.99], [2.97, 5.89, 29.11], [-2.11, 5.86, 28.14], [4.21, 3.65, 27.46], [0.45, 5.95, 37.91], [2.84, 1.45, 37.18], [5.38, 1.44, 36.46], [0.44, 5.93, 35.46], [2.84, 1.44, 34.57], [5.38, 1.43, 33.67], [0.43, 5.92, 32.72], [2.85, 1.43, 31.81], [5.36, 1.42, 30.92], [0.43, 5.9, 29.95], [2.8, 1.41, 29.1], [5.36, 1.49, 28.17], [0.45, 5.86, 27.26]], "largest_force_eV_per_A": 0.039}, "notes_on_the_results": {"warnings": ["ZrMo₂O₈'s bare levels, and so the dipole, are those of its partly filled plane, and may be far from a real surface's. So may the line-up, where the crystals hardly bond."]}, "run_times": ["structure search with the learned potential PET-MAD and D3 (116 atoms): 475 s on 16 vCPUs (AMD EPYC).", "r²SCAN+rVV10 potentials and edges of a bulk crystal in our DFT code (22 atoms): 9 s on 16 vCPUs (AMD EPYC).", "HSE06 band edges of a bulk crystal in our DFT code (22 atoms): 20 s on 60 vCPUs (AMD EPYC).", "r²SCAN+rVV10 relaxation of a slab in our DFT code, 3 runs (39 to 116 atoms): 155 to 1,090 s each on 16 vCPUs (Intel Xeon).", "r²SCAN+rVV10 single point of a slab in our DFT code (116 atoms): 207 s on 60 vCPUs (Intel Xeon).", "r²SCAN+rVV10 single point of a slab in our DFT code, 2 runs (39 to 77 atoms): 59 to 89 s each on 16 vCPUs (AMD EPYC, Intel Xeon)."]}